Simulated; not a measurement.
{"formula": "LaRuAsN", "space_group": "P4/nmm", "property": "orbital make-up of the electronic states", "method": {"name": "r²SCAN, with Löwdin's projections of the states", "program": "our DFT code", "known_error": "In our tests on 61 crystals, our DFT code and VASP agreed within 0.05 eV on a centre and 1 point on a share nine times in ten, but another choice of orbitals often changes a share by 10 to 60% of itself, and typically moves a centre by 0.1 eV, or by 0.3 for an early metal's d and 0.7 for a metal's p."}, "notes": ["Our DFT code projects the states on free atoms' orbitals, made orthogonal by Löwdin's method, and our own script averages over energy, so counts and shares are approximate.", "A shell's centre is the mean energy of the middle 80% of its filled states, over all its element's atoms, and its marks are the means around their 10% and 90% points. Its count includes its share of the bonds, so a formally empty shell has one too.", "What a shell has below the lowest energy that is counted, as in the 2s bands of N, O and F, is left out, so its count can be short.", "Energies are from the Fermi level, and states are counted down to −12 eV, or −17 for As 4s. A shell may have gaps between its marks, so its centre is a mean and needn't be a level. Weight in a distant band can pull a mark far out, and the centre too.", "Densities of states are of both spins, and are converged to about 5%, except beside narrow peaks and in dips. Those at the Fermi level are averaged over about 0.1 eV, so beside a steep edge they take in its tail.", "The rest of the states lies in shells that aren't named, such as most elements' outer s, or in no orbital, as between the atoms. Most metals' empty p shells aren't projected on, so their neighbours' counts and shares take in part of that weight.", "The d shell of La is wide enough to take in part of the neighbours' states, so its weight in the filled states and at the Fermi level can be too high.", "The f shell of La is empty in the free atom, so its count is mixed in from other states, and its weight in the filled states and at the Fermi level depends much on the projection."], "values": {"filled_shells": {"La 5d": {"electrons_per_atom": 1.6, "centre_eV": -3.41, "lower_mark_eV": -6.7, "upper_mark_eV": -0.6}, "La 4f": {"electrons_per_atom": 0.2, "centre_eV": -2.47, "lower_mark_eV": -5.6, "upper_mark_eV": -0.3}, "Ru 4d": {"electrons_per_atom": 7.5, "centre_eV": -2.67, "lower_mark_eV": -5.7, "upper_mark_eV": -0.7}, "As 4s": {"electrons_per_atom": 1.3, "centre_eV": -12.09, "lower_mark_eV": -15.5, "upper_mark_eV": -8.2}, "As 4p": {"electrons_per_atom": 2.9, "centre_eV": -5.14, "lower_mark_eV": -7.1, "upper_mark_eV": -2.4}, "N 2p": {"electrons_per_atom": 4.0, "centre_eV": -3.71, "lower_mark_eV": -5.7, "upper_mark_eV": -2.1}}, "states_at_the_fermi_level_per_eV_per_atom": 0.31, "mean_states_per_eV_per_atom_in_ranges_from_the_fermi_level": {"−1.5 to 0 eV": 0.43, "−0.3 to 0 eV": 0.54, "0 to 0.3 eV": 0.31, "0 to 1.5 eV": 0.33}, "shares_at_the_fermi_level_percent": {"Ru 4d": 42, "La 5d": 26, "N 2p": 9, "As 4p": 7, "La 4f": 6, "As 4s": 3, "the rest": 7}, "states_at_the_fermi_level_per_eV_per_atom_of_its_element": {"La 5d": 0.33, "La 4f": 0.072, "Ru 4d": 0.52, "As 4s": 0.04, "As 4p": 0.088, "N 2p": 0.11}}, "structure": {"origin_choice": 2, "cell": {"a": 4.08, "c": 8.311}, "sites": [["La", "2c", 0.25, 0.25, 0.3395], ["Ru", "2a", 0.75, 0.25, 0], ["As", "2c", 0.25, 0.25, 0.8501], ["N", "2c", 0.25, 0.25, 0.624]], "relaxed_in": "r²SCAN", "starting_structure": "a guess, made by putting other elements into another crystal's structure, and relaxing or resizing it with learned potentials"}, "ground_state": {"method": "r²SCAN", "program": "our DFT code", "energy_above_hull_meV_per_atom": 0, "magnetic_order": "none"}, "notes_on_the_results": {"notes": ["Within 1.5 eV of the Fermi level the density of states, per eV and atom and averaged over about 0.1 eV, is highest (0.79) at the upper end of that range. Within 1.5 eV of the Fermi level it is lowest (0.16) at +1.00 eV."]}, "run_times": {"this_property": ["Our DFT code, r²SCAN single point with density of states (8 atoms, 405 k-points, 2,048-point k-mesh for the density of states): 14 s on 16 vCPUs (AMD EPYC)."]}}